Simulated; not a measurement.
{"property": "how strain changes a point defect's energies", "host": "cuprite Cu2O", "formula": "Cu2O", "defect": "Cl on a site of O paired with an interstitial H", "symbol": "Cl_O–H_i", "method": "Plane-wave PAW DFT, in a supercell of 120 sites with one k-point away from Γ, Gaussian smearing of 0.01 eV and no symmetry, at 0 K and without vibrations, dispersion or spin–orbit coupling. Each charge starts from its own lowest site, structure and spin, which a search of many sites, rebonded shapes and random moves had found in r²SCAN and HSE06, without strain and with an older build. HSE06 relaxed the atoms to 0.005 eV/Å without strain, and to 0.01 at each strain of the series. DD-r²SCAN, r²SCAN and HSEsol each moved the atoms again, without strain. Each method has its own lattice and elastic constants, and its cutoff's middle is 510 eV in HSE06, 570 eV in DD-r²SCAN, 570 eV in r²SCAN and 570 eV in HSEsol. DD-r²SCAN is a dielectric-dependent global hybrid on r²SCAN, whose 12.1% of exact exchange is the inverse of r²SCAN's optical permittivity. Each relaxed cell was searched for lower electronic states, with an open shell's net spin held. A strained one starts from the unstrained structure and magnetic order, so another form may come lower under strain. Dipoles come from the stress less the perfect supercell's, averaged over the defect's own symmetry. Charged formation energies have Kumagai and Oba's correction, with r²SCAN's static permittivity and its slope in the strain. Their dipoles take the band edge's own slope, in place of the program's estimated offset.", "known_error": "Against measurements, and as a share of their mean size, HSE06 missed the volumes of 12 dopants in Si, Ge, GaAs and diamond by 20% on average, the pressure shifts of 16 levels in Si, Ge, GaAs and InP by 19%, and the traceless dipoles of 6 defects in Si and diamond by 26%, with every clear sign right. Most of those levels' shifts are largely the band's own. No other host was checked, and so no oxide or nitride.", "definitions": "Strain and stress are positive in tension. The conventional cell's a lies along x and its b in the plane of x and y, and tensors are listed as xx, yy, zz, yz, xz and xy. The elastic dipole is minus the formation energy's slope in the strain, with the atoms' chemical potentials fixed. The relaxation volume is that energy's slope in the pressure, where 1 Å³ is 6.24 meV/GPa. It's the crystal's change of volume at a fixed number of sites. An atom's listed neighbours are only its nearest, and may leave out bonds that are over about a tenth longer. A charged defect's values depend on where its electrons go, and have the Fermi level tied to the valence band's top unless they name the conduction band. Where a strain splits either edge, dipoles and slopes take its mean, while the series takes the highest valence state and the lowest conduction one. Under biaxial strain the crystal is a film on the named plane with a free face, and under uniaxial stress a bar along the named direction with free sides, both by linear elasticity. Planes or directions that are alike in HSE06 are listed apart where another method tells them apart. They may be alike only by chance. Otherwise that method's state has less symmetry, or a slight distortion was averaged away in HSE06, and then which of them is singled out is arbitrary. Slopes are for the printed orientation under each equivalent plane or direction. The series takes at each sign the one that lowers the energy most, as if the defect could turn. Each charge is oriented and turned by itself, so the difference of two charges' printed slopes needn't be a level's. The values hold only for the printed form and its copies under the host's symmetry. Any form on an unlike site or along an unlike bond wasn't strained, though it can lie close in energy and have slopes of the other sign.", "notes": ["By the search it can also take the charge -2 and +2, at which it wasn't strained.", "All the methods share a supercell and k-point that needn't have the host's symmetry. Where an unpaired electron has nearly equal orbitals to choose from, that can pick one or turn the dipole.", "r²SCAN has no value for the charge +1, since an atom moved 0.56 Å from HSE06's structure.", "At a biaxial strain of +2% in HSE06, the charge -1 may have changed its form, as an atom moved 0.82 Å."], "host_crystal": {"space_group": "Pn-3m", "a_b_c_Å": {"HSE06": [4.282, 4.282, 4.282], "DD-r²SCAN": [4.249, 4.249, 4.249], "r²SCAN": [4.247, 4.247, 4.247], "HSEsol": [4.227, 4.227, 4.227]}, "volume_per_atom_Å3": {"HSE06": 13.08, "DD-r²SCAN": 12.78, "r²SCAN": 12.77, "HSEsol": 12.59}, "bulk_modulus_GPa": {"HSE06": 114, "DD-r²SCAN": 126, "r²SCAN": 128, "HSEsol": 129}, "elastic_constants_in_HSE06_GPa": {"C11": 127, "C12": 108, "C44": 13}, "band_gap_eV": {"HSE06": 1.97, "DD-r²SCAN": 1.83, "r²SCAN": 0.79, "HSEsol": 2.05}, "gap_under_pressure_meV_per_GPa": {"HSE06": 23.9, "DD-r²SCAN": 20.7, "r²SCAN": 18.2, "HSEsol": 23.0}, "dipole_to_add_per_unit_charge_for_the_conduction_band_in_HSE06_eV": [2.7, 2.7, 2.7, 0.0, 0.0, 0.0]}, "states": [{"charge": 1, "net_spin_μB": 1, "structure_in_HSE06": {"point_group_within_0.04_Å": "1", "in_words": "One Cl lies between the sites, with 1 H at 1.98 Å, 1 Cu at 2.16 Å and 1 Cu at 2.36 Å. One H lies between the sites, with 1 O at 0.97 Å. One Cu lies between the sites, with 1 O at 2.06 Å, 1 Cl at 2.16 Å and 5 Cu at 2.44 to 2.54 Å. A site of Cu, which in the perfect crystal has 2 neighbours at a mean 1.85 Å, is empty, with 1 O at 2.18 Å from its middle. A site of O, which in the perfect crystal has 4 neighbours at a mean 1.85 Å, is empty, with 1 Cu at 1.70 Å and 2 Cu at 1.97 to 1.98 Å from its middle. The host's other largest moves are Cu by 0.67 Å, Cu by 0.67 Å, Cu by 0.62 Å and O by 0.33 Å. The largest moments, in μB, are 0.10 on Cu and 0.10 on Cu.", "nearest_atoms_Å": ["H -0.85 1.09 -0.96", "Cl 0.44 0.60 0.45", "Cu -0.19 -1.37 -0.15", "O -1.46 1.60 -1.52", "Cu 1.99 -0.24 2.03", "Cu 2.09 -2.12 0.34", "Cu 0.30 -2.12 2.13", "O -1.25 -2.76 -1.23", "Cu -2.60 -1.82 -0.26", "Cu -0.29 -1.81 -2.57", "Cu -0.18 -3.92 -0.15"]}, "Bader_charges_and_volumes_in_HSE06": "Cl -0.61 e and 20.9 Å³; H +0.60 e and 1.6 Å³; Cu +0.41 e and 13.2 Å³; the perfect host's Cu +0.58 e and 14.2 Å³; the perfect host's O -1.16 e and 10.9 Å³", "elastic_dipole_eV": {"HSE06": [7.5, 8.7, 7.4, -2.1, 0.8, -1.9], "DD-r²SCAN": [5.8, 7.3, 5.7, -2.0, 0.6, -1.9], "HSEsol": [6.4, 7.7, 6.3, -2.0, 0.6, -1.8]}, "relaxation_volume_Å3": {"HSE06": 11.0, "DD-r²SCAN": 8.0, "HSEsol": 8.5}, "relaxation_volume_with_the_Fermi_level_at_the_conduction_band_Å3": {"HSE06": 14.9, "DD-r²SCAN": 11.3, "HSEsol": 12.2}, "slopes_of_the_formation_energy": {"meV_per_%_of_biaxial_strain": {"(0 0 1)": {"HSE06": -37, "DD-r²SCAN": -31, "HSEsol": -31}, "(0 1 0)": {"HSE06": -1, "DD-r²SCAN": 13, "HSEsol": 7}, "(1 0 0)": {"HSE06": -34, "DD-r²SCAN": -29, "HSEsol": -28}}, "meV_per_%_of_strain_under_uniaxial_stress": {"[1 1 0]": {"HSE06": 14, "DD-r²SCAN": 18, "HSEsol": 16}, "[1 0 1]": {"HSE06": -10, "DD-r²SCAN": -4, "HSEsol": -7}, "[1 0 -1]": {"HSE06": 10, "DD-r²SCAN": 12, "HSEsol": 11}, "[1 -1 0]": {"HSE06": -38, "DD-r²SCAN": -36, "HSEsol": -35}, "[0 1 1]": {"HSE06": 17, "DD-r²SCAN": 20, "HSEsol": 19}, "[0 1 -1]": {"HSE06": -40, "DD-r²SCAN": -36, "HSEsol": -36}}}}, {"charge": 0, "net_spin_μB": 0, "structure_in_HSE06": {"point_group_within_0.1_Å": "1", "in_words": "One Cl lies between the sites, with 1 Cu at 2.17 Å and 2 Cu at 2.48 to 2.49 Å. One H lies between the sites, with 3 Cu at 1.56 to 1.64 Å. One Cu lies between the sites, with 1 O at 1.94 Å, 1 Cl at 2.17 Å and 4 Cu at 2.47 to 2.60 Å. A site of Cu, which in the perfect crystal has 2 neighbours at a mean 1.85 Å, is empty, with 1 O at 2.48 Å from its middle. A site of O, which in the perfect crystal has 4 neighbours at a mean 1.85 Å, is empty, with 2 Cu at 1.78 to 1.83 Å and 1 Cu at 2.06 Å from its middle. The host's other largest moves are O by 0.63 Å, Cu by 0.54 Å, Cu by 0.54 Å and Cu by 0.50 Å.", "nearest_atoms_Å": ["Cu -1.63 -0.64 0.79", "Cl 0.51 -0.52 0.42", "H 1.21 1.37 -1.39", "Cu -0.23 1.77 -1.83", "Cu 1.56 1.72 0.17", "Cu 1.58 -0.17 -1.79", "O -2.03 -2.03 2.09", "Cu -2.76 1.55 0.59", "Cu -2.72 -0.60 -1.54", "Cu -2.87 -2.93 0.73", "Cu -2.94 -0.75 3.04"]}, "Bader_charges_and_volumes_in_HSE06": "Cl -0.66 e and 21.2 Å³; H -0.31 e and 3.7 Å³; Cu +0.47 e and 13.2 Å³", "elastic_dipole_eV": {"HSE06": [7.7, 8.0, 7.5, -3.0, -0.8, 0.4], "DD-r²SCAN": [6.1, 6.5, 5.9, -2.8, -0.1, -0.5], "r²SCAN": [4.0, 4.5, 3.5, -2.7, 0.4, -1.4], "HSEsol": [6.5, 6.9, 6.3, -2.8, -0.4, 0.0]}, "relaxation_volume_Å3": {"HSE06": 10.9, "DD-r²SCAN": 7.8, "r²SCAN": 5.1, "HSEsol": 8.2}, "slopes_of_the_formation_energy": {"meV_per_%_of_biaxial_strain": {"(0 0 1)": {"HSE06": -30, "DD-r²SCAN": -24, "r²SCAN": -24, "HSEsol": -24}, "(0 1 0)": {"HSE06": -16, "DD-r²SCAN": -6, "r²SCAN": 3, "HSEsol": -8}, "(1 0 0)": {"HSE06": -24, "DD-r²SCAN": -17, "r²SCAN": -10, "HSEsol": -18}}, "meV_per_%_of_strain_under_uniaxial_stress": {"[1 1 0]": {"HSE06": -15, "DD-r²SCAN": 0, "r²SCAN": 17, "HSEsol": -7}, "[1 0 1]": {"HSE06": 5, "DD-r²SCAN": 0, "r²SCAN": -6, "HSEsol": 4}, "[1 0 -1]": {"HSE06": -15, "DD-r²SCAN": -4, "r²SCAN": 8, "HSEsol": -8}, "[1 -1 0]": {"HSE06": -5, "DD-r²SCAN": -13, "r²SCAN": -27, "HSEsol": -8}, "[0 1 1]": {"HSE06": 32, "DD-r²SCAN": 36, "r²SCAN": 41, "HSEsol": 34}, "[0 1 -1]": {"HSE06": -48, "DD-r²SCAN": -46, "r²SCAN": -45, "HSEsol": -45}}}}, {"charge": -1, "net_spin_μB": 1, "structure_in_HSE06": {"point_group_within_0.04_Å": "1", "in_words": "One H lies between the sites, with 3 Cu at 1.66 to 1.72 Å. One Cl lies between the sites, with 1 Cu at 2.23 Å and 4 Cu at 2.43 to 2.55 Å. A site of O, which in the perfect crystal has 4 neighbours at a mean 1.85 Å, is empty, with 3 Cu at 1.72 to 1.80 Å and 1 Cu at 2.15 Å from its middle. The host's other largest moves are Cu by 0.69 Å, Cu by 0.62 Å, Cu by 0.61 Å and O by 0.51 Å.", "nearest_atoms_Å": ["H 0.08 1.00 -1.03", "Cl 0.21 -0.99 1.05", "Cu 0.69 -0.52 -1.34", "Cu 0.71 1.32 0.49", "Cu -1.62 0.82 -0.91", "Cu -2.02 -0.94 0.87", "Cu 1.05 -1.28 3.41", "Cu 1.02 -3.40 1.22", "O 2.21 -2.41 2.37"]}, "Bader_charges_and_volumes_in_HSE06": "H -0.32 e and 4.6 Å³; Cl -0.66 e and 19.9 Å³", "elastic_dipole_eV": {"HSE06": [1.8, 0.7, 0.7, -3.6, 1.4, -1.0], "DD-r²SCAN": [-1.4, -2.0, -2.0, -3.6, 1.6, -1.0], "r²SCAN": [-3.5, -3.8, -3.4, -3.2, 1.8, -0.6], "HSEsol": [-0.7, -1.4, -1.5, -3.7, 1.5, -1.2]}, "relaxation_volume_Å3": {"HSE06": 1.5, "DD-r²SCAN": -2.3, "r²SCAN": -4.5, "HSEsol": -1.5}, "relaxation_volume_with_the_Fermi_level_at_the_conduction_band_Å3": {"HSE06": -2.3, "DD-r²SCAN": -5.6, "r²SCAN": -7.4, "HSEsol": -5.2}, "slopes_of_the_formation_energy": {"meV_per_%_of_biaxial_strain": {"(0 0 1)": {"HSE06": -13, "DD-r²SCAN": 0, "r²SCAN": 14, "HSEsol": -6}, "(0 1 0)": {"HSE06": -13, "DD-r²SCAN": -2, "r²SCAN": 2, "HSEsol": -3}, "(1 0 0)": {"HSE06": 17, "DD-r²SCAN": 16, "r²SCAN": 11, "HSEsol": 18}}, "meV_per_%_of_strain_under_uniaxial_stress": {"[1 1 0]": {"HSE06": 9, "DD-r²SCAN": 14, "r²SCAN": 13, "HSEsol": 15}, "[1 0 1]": {"HSE06": -22, "DD-r²SCAN": -24, "r²SCAN": -28, "HSEsol": -21}, "[1 0 -1]": {"HSE06": 14, "DD-r²SCAN": 22, "r²SCAN": 29, "HSEsol": 19}, "[1 -1 0]": {"HSE06": -18, "DD-r²SCAN": -14, "r²SCAN": -7, "HSEsol": -19}, "[0 1 1]": {"HSE06": 54, "DD-r²SCAN": 56, "r²SCAN": 54, "HSEsol": 56}, "[0 1 -1]": {"HSE06": -42, "DD-r²SCAN": -47, "r²SCAN": -49, "HSEsol": -45}}}}], "levels": [{"transition": "(+1/0)", "above_the_valence_band_eV": {"HSE06": 0.41, "DD-r²SCAN": 0.26}, "growth_of_its_distance_from_the_valence_band_meV_per_GPa": {"HSE06": -1, "DD-r²SCAN": -1, "HSEsol": -2}, "growth_of_its_distance_from_the_conduction_band_meV_per_GPa": {"HSE06": 25, "DD-r²SCAN": 21, "HSEsol": 25}}, {"transition": "(0/-1)", "above_the_valence_band_eV": {"HSE06": 1.9, "DD-r²SCAN": 1.49, "r²SCAN": 0.69, "HSEsol": 1.78}, "growth_of_its_distance_from_the_valence_band_meV_per_GPa": {"HSE06": -59, "DD-r²SCAN": -63, "r²SCAN": -60, "HSEsol": -60}, "growth_of_its_distance_from_the_conduction_band_meV_per_GPa": {"HSE06": 83, "DD-r²SCAN": 84, "r²SCAN": 78, "HSEsol": 83}}], "agreement_of_the_methods": "Each of the defect's volumes and slopes has 3 to 4 methods. Of the 34 that aren't close to zero, they differ on the sign of 7 (the biaxial slope for the charge +1 on (0 1 0), the biaxial slope for the charge 0 on (0 1 0), the uniaxial slope for the charge 0 on [1 1 0] and the uniaxial slope for the charge 0 on [1 0 -1], among others), and their range is a median 27% of the largest size. They agree on the order of the charges' volumes.", "series_in_HSE06": {"hydrostatic_pressure": {"volume_change_%": [-1.5, 0.0, 1.5], "pressure_GPa": [1.77, 0.0, -1.64], "band_gap_eV": [2.007, 1.966, 1.925], "charge_+1": {"change_in_formation_energy_meV": [112, 0, -124], "the_same_at_the_conduction_band_meV": [154, 0, -165], "mean_distance_from_Cl_to_its_1_nearest_H_Å": [1.96, 1.981, 2.002], "mean_distance_from_H_to_its_1_nearest_O_Å": [0.974, 0.974, 0.974]}, "charge_0": {"change_in_formation_energy_meV": [109, 0, -122], "mean_distance_from_Cl_to_its_1_nearest_Cu_Å": [2.176, 2.174, 2.169], "mean_distance_from_H_to_its_3_nearest_Cu_Å": [1.604, 1.611, 1.62]}, "charge_-1": {"change_in_formation_energy_meV": [5, 0, -28], "mean_distance_from_H_to_its_3_nearest_Cu_Å": [1.679, 1.684, 1.691], "mean_distance_from_Cl_to_its_3_nearest_Cu_Å": [2.367, 2.381, 2.397]}, "(+1/0)_above_the_valence_band_eV": [0.402, 0.407], "(0/-1)_above_the_valence_band_eV": [1.792, 1.896, 1.99], "notes": ["At +1.5%, (0/-1) lies in the conduction band, so the charge -1 isn't stable in the gap there, though the supercell holds it."]}, "biaxial_strain_on_(0 0 1)_unless_another_is_named": {"strain_%": [-2.0, -1.0, 0.0, 1.0, 2.0], "stress_GPa": [-1.04, -0.52, 0.0, 0.51, 1.02], "volume_change_per_unit_strain": 0.3, "band_gap_eV": [1.921, 1.945, 1.966, 1.904, 1.847], "rise_of_the_valence_top_beyond_its_mean_slope_meV": [54, 27, 0, 51, 96], "charge_+1": {"plane": ["(0 1 0)", "(0 1 0)", null, "(0 0 1)", "(0 0 1)"], "change_in_formation_energy_meV": [73, 33, 0, 17, 32], "the_same_at_the_conduction_band_meV": [28, 12, 0, -44, -86], "mean_distance_from_Cl_to_its_1_nearest_H_Å": [1.952, 1.966, 1.981, 1.978, 1.98], "mean_distance_from_H_to_its_1_nearest_O_Å": [0.975, 0.974, 0.974, 0.974, 0.974]}, "charge_0": {"plane": ["(0 1 0)", "(0 1 0)", null, "(0 0 1)", "(0 0 1)"], "change_in_formation_energy_meV": [36, 17, 0, -29, -58], "mean_distance_from_Cl_to_its_1_nearest_Cu_Å": [2.184, 2.179, 2.174, 2.172, 2.17], "mean_distance_from_H_to_its_3_nearest_Cu_Å": [1.607, 1.608, 1.611, 1.613, 1.613]}, "charge_-1": {"plane": ["(1 0 0)", "(1 0 0)", null, "(0 0 1)", "(0 0 1)"], "change_in_formation_energy_meV": [-81, -42, 0, -69, -146], "mean_distance_from_H_to_its_3_nearest_Cu_Å": [1.686, 1.685, 1.684, 1.686, 1.682], "mean_distance_from_Cl_to_its_3_nearest_Cu_Å": [2.384, 2.382, 2.381, 2.398, 2.512]}, "(0/-1)_above_the_valence_band_eV": [1.78, 1.837, 1.896, 1.856, 1.807]}, "uniaxial_stress_along_[1 1 0]_unless_another_is_named": {"strain_%": [-1.0, 0.0, 1.0], "stress_GPa": [-0.35, 0.0, 0.35], "volume_change_per_unit_strain": 0.1, "band_gap_eV": [1.945, 1.966, 1.945], "rise_of_the_valence_top_beyond_its_mean_slope_meV": [23, 0, 17], "charge_+1": {"direction": ["[0 1 1]", null, "[0 1 -1]"], "change_in_formation_energy_meV": [4, 0, -24], "the_same_at_the_conduction_band_meV": [-17, 0, -44], "mean_distance_from_Cl_to_its_1_nearest_H_Å": [1.984, 1.981, 1.984], "mean_distance_from_H_to_its_1_nearest_O_Å": [0.974, 0.974, 0.974]}, "charge_0": {"direction": ["[0 1 1]", null, "[0 1 -1]"], "change_in_formation_energy_meV": [-32, 0, -49], "mean_distance_from_Cl_to_its_1_nearest_Cu_Å": [2.173, 2.174, 2.178], "mean_distance_from_H_to_its_3_nearest_Cu_Å": [1.61, 1.611, 1.61]}, "charge_-1": {"direction": ["[0 1 1]", null, "[0 1 -1]"], "change_in_formation_energy_meV": [-74, 0, -59], "mean_distance_from_H_to_its_3_nearest_Cu_Å": [1.684, 1.684, 1.683], "mean_distance_from_Cl_to_its_3_nearest_Cu_Å": [2.381, 2.381, 2.382]}, "(0/-1)_above_the_valence_band_eV": [1.854, 1.896, 1.886]}}, "run_times": ["HSE06 relaxation and search for lower states of the perfect supercell, in the DFT code (120 atoms): 37 s on one H200.", "HSE06 relaxation and search for lower states, in the DFT code, 3 runs (121 atoms): 41 to 61 s each on one H100.", "HSE06 relaxations and searches for lower states under strain of the perfect supercell, in the DFT code, 4 runs (120 atoms): 68 to 123 s each on one H200.", "HSE06 relaxations and searches for lower states under strain of the perfect supercell, in the DFT code (120 atoms): 118 s on one H100.", "HSE06 relaxations and searches for lower states under strain of the perfect supercell, in the DFT code (120 atoms): 4,237 s on 16 vCPUs (Intel Xeon).", "HSE06 relaxations and searches for lower states under strain, in the DFT code, 3 runs (121 atoms): 233 to 280 s each on one H100.", "DD-r²SCAN relaxation and search for lower states of the perfect supercell, in the DFT code (120 atoms): 50 s on one H100.", "DD-r²SCAN relaxation and search for lower states, in the DFT code, 3 runs (121 atoms): 49 to 76 s each on one H100.", "r²SCAN relaxation and search for lower states of the perfect supercell, in the DFT code (120 atoms): 319 s on 8 vCPUs (AMD EPYC).", "r²SCAN relaxation and search for lower states, in the DFT code, 3 runs (121 atoms): 325 to 1,221 s each on 8 vCPUs (Intel Xeon).", "HSEsol relaxation and search for lower states of the perfect supercell, in the DFT code (120 atoms): 57 s on one H200.", "HSEsol relaxation and search for lower states, in the DFT code, 3 runs (121 atoms): 52 to 118 s each on one H100."]}